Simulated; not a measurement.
{"series": "Local modes of Mg_Al–N_O(+1) across hosts", "what_changes": "the host", "about": "These values are gathered from the members' own records, and the series may have further members that aren't given here. A pair of members is compared in the methods that have both. The methods disagree on it if two put it in opposite orders, each by more than any stated margin, and it's otherwise too close to tell if one is within that margin. Signs are counted likewise. A percentage is null where the mean size is within the margin. Agreement between methods doesn't show that they're right.", "quantities": [{"quantity": "the harmonic wavenumber of the highest local vibrational mode of the defect's light atoms and their neighbours, in cm⁻¹", "methods_and_checks": ["Plane-wave PAW DFT in VASP, by finite displacements, in cells of 64 to 224 sites. Each method relaxes the defect itself, on one fixed lattice. A mode counts as local only outside the host's phonon bands, so a defect with none may still vibrate faster than one whose mode lies in a gap between them. Another method's value is for the mode that is highest in r²SCAN, though it may not be that method's own highest. It's r²SCAN's value times their ratio, which may be from a smaller cell or fewer k-points. A small v is a vacancy. For modes of heavier atoms, r²SCAN passed a check against 45 measured lines in semiconductors, with none in an oxide. It found no mode for one. Its harmonic values of the rest were 2.0% off on average and 9% at worst, and its changes between defects in one host were 8% off, with the right sign in 269 of the 270 that were over 3%. HSE06 was about 2% off, and PBEsol and RPBE 3 to 4% too low."], "members": [{"member": "α-Al₂O₃", "note": "In r²SCAN it lies 1% above the host's phonon bands, but so near them that the longest longitudinal optical waves, which the cell lacks, may reach it. The light atom with the largest share is N (48%), which is nearest to O at 1.45 Å and Al at 1.92 Å.", "r²SCAN": 889.0, "HSE06": 985.0, "PBEsol": 894.0, "RPBE": 866.0}, {"member": "θ-Al₂O₃", "note": "In r²SCAN it lies 7% above the host's phonon bands. The light atom with the largest share is N (55%), which is nearest to O at 1.40 Å and Al at 1.90 Å.", "r²SCAN": 1022.0, "HSE06": 1120.0, "PBEsol": 1045.0, "RPBE": 999.0}], "agreement": {"margin": 10.0, "all methods": {"on_each_member's_sign": {"agree": 2, "disagree": 0}, "on_each_pair's_order": {"agree": 1, "disagree": 0}}, "HSE06 against r²SCAN": {"on_each_member's_sign": {"agree": 2, "disagree": 0}, "on_each_pair's_order": {"agree": 1, "disagree": 0}, "mean_difference": 97.0, "mean_absolute_difference_as_percent_of_the_mean_size": 10.2, "mean_absolute_difference_in_changes_between_members_as_percent_of_their_mean_size": 1.5}, "PBEsol against r²SCAN": {"on_each_member's_sign": {"agree": 2, "disagree": 0}, "on_each_pair's_order": {"agree": 1, "disagree": 0}, "mean_difference": 14.0, "mean_absolute_difference_as_percent_of_the_mean_size": 1.5, "mean_absolute_difference_in_changes_between_members_as_percent_of_their_mean_size": 13.5}, "RPBE against r²SCAN": {"on_each_member's_sign": {"agree": 2, "disagree": 0}, "on_each_pair's_order": {"agree": 1, "disagree": 0}, "mean_difference": -23.0, "mean_absolute_difference_as_percent_of_the_mean_size": 2.4, "mean_absolute_difference_in_changes_between_members_as_percent_of_their_mean_size": 0.0}}}]}